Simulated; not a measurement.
{"material": "P6₃/mcm Zr₅Ge₃(10-10) on I-42d MgGeP₂(001)", "family": "metals on semiconductors and insulators", "design": {"substrate": "MgGeP2", "film": "Zr5Ge3", "fit": 1}, "method": "One abrupt interface between two stoichiometric slabs in vacuum, at 0 K, with the film strained to the substrate. Indices are on the axes of each space group's standard setting. Each crystal was relaxed beforehand in r²SCAN+rVV10 in VASP. The learned potential PET-MAD ranked its faces and endings, and with D3 chose the arrangement, and but for magnetic metals and some other magnets set the film's thinning and inner displacements and each slab's far face, which DFT holds as they are. r²SCAN+rVV10 in our DFT code (PAW, 480 eV, dipole correction) relaxed up to 6 Å on each side of the interface, and the same atoms of each slab alone, for up to three pairs of endings. The values are those of the pair with the highest work of separation less the cost of its two cuts, which is the potential's less what the bare slabs gain in DFT. Band edges are those of the unstrained bulk crystals in HSE06, plus any spin–orbit shift from r²SCAN in VASP, lined up by the atoms' potentials in each slab's middle, and followed to the interface along any field there.", "check_against_measurements": {"summary": "The barriers were compared with published measurements on 249 pairs, whatever face was measured and with a pair's two barriers related by its measured gap, and were 0.45 eV off for electrons and 0.53 for holes (root mean square), with the largest misses on wide gaps. Their differences between two substrates under one metal beat predicting none, though for electrons only narrowly without the gaps of over 5 eV, but those between two metals on one substrate didn't: they were 0.44 eV off against 0.38, though 70% of those measured at 0.2 eV or more had the right sign. The works were compared with those of 62 pairs, mostly from liquid drops on ceramics or glass and then raised by 28% (the median by which the solid metals' calculated surface energies exceed their liquids' measured surface tensions), and were 0.76 J/m² too high on average, most of all on nitrides, SiC and diamond, and their differences were worse than predicting none (1.04 against 0.54 J/m²). The dipole is unchecked. Where two metals' barriers were calculated to differ by 0.65 eV or more, the measured difference was typically a third of that, so a ranking of metals is the calculation's, and may not hold in real contacts. The 25 electron barriers that were calculated at 0.6 eV or less, with 1.5 eV or more for holes, were 0.5 eV too low on average. About a fifth of the library was added after this comparison: most of its magnets, ordered alloys and semimetals, every crystal of over 24 atoms, and those with Pr, Nd or a noble gas. Eleven electron barriers with those metals, seven of them Cr's, were then 0.77 eV off, or 0.43 without Cr on BN, which was 2.2 eV too low. Three more were stopped unfinished.", "properties": {"electron barrier": {"bar": "missed, with an error in a change of substrate of 0.63 eV, against a bar of 0.40 and 1.31 for predicting no change", "least_change_taken_as_resolved": "0.65 eV"}, "hole barrier": {"bar": "missed, with an error in a change of substrate of 0.80 eV, against a bar of 0.40 and 1.71 for predicting no change", "least_change_taken_as_resolved": "0.8 eV"}}, "failed": {"a barrier's change between two metals on one substrate": "an error of 0.44 eV, against a bar of 0.40 and 0.38 for predicting no change", "work of separation": "an error in a change of 1.04 J/m², against a bar of 0.45 and 0.54 for predicting no change"}}, "known_limit": "Against measurements of liquid metals on crystals with a gap, this method's works of separation did worse than predicting no change. They are those of ideal, clean faces, and can be many times the measured ones, above all on diamond, SiC and nitrides. Our DFT code often warns that a k-mesh, which is shifted off Γ, lacks the crystal's symmetry. For 107 bulk crystals with that warning, the HSE06 gaps were within 0.1 eV of VASP's. Its effect on the slabs is untested.", "warnings": ["Nothing tests how far the two crystals would react in time, or whether this interface could be grown. Other faces, endings or oxygen contents can give very different values."], "caution": "Some of these results are doubtful; see the notes after them.", "substrate": {"formula": "MgGeP2", "space_group": "I-42d", "lattice_lengths_A": [5.746, 5.746, 10.588], "face": "(001)", "cells_in_the_ending": 1, "outer_planes_before_relaxing": "P, MgGe at 1.3 Å, P₂ at 2.6 Å (the cut goes through a plane of P₂, and leaves it partly filled, with P)", "on_the_relaxed_bare_face": "each element's outermost atom lies at a depth of 0.0 Å for P, 0.7 Å for Mg and 1.4 Å for Ge", "hse06_gap_eV": 2.09, "r2scan_rvv10_gap_without_spin_orbit_coupling_eV": 1.67, "spin_orbit_coupling_included": true, "bare_ionisation_energy_eV": 5.79, "bare_electron_affinity_eV": 3.7}, "film": {"formula": "Zr5Ge3", "space_group": "P6_3/mcm", "lattice_lengths_A": [8.062, 8.062, 5.594], "face": "(10-10)", "cells_in_the_ending": 1, "outer_planes_before_relaxing": "Zr₂, Zr₂ at 0.6 Å, Ge₂ at 0.9 Å, Ge₂ at 2.5 Å", "on_the_relaxed_bare_face": "each element's outermost atom lies at a depth of 0.0 Å for Zr and 0.5 Å for Ge", "note": "The lattice lengths are the unstrained crystal's, and the bare levels the strained film's.", "bare_work_function_eV": 3.72}, "fit": "3 cells of Zr₅Ge₃(10-10) on 4 of MgGeP₂(001), with [1-210] along [110], in 132.1 Å² and 208 atoms; the film is strained by +0.8% and −3.2% in the plane and +0.6% along its normal", "values": {"electron_barrier_eV": 0.8, "hole_barrier_eV": 1.29, "work_of_separation_J_per_m2": 2.95, "shortest_distance_across_A": 2.26, "interface_dipole_eV": -0.78}, "standard_errors": {}, "definitions": {"electron_barrier_eV": "The substrate's conduction edge less the Fermi level.", "hole_barrier_eV": "The Fermi level less the substrate's valence edge.", "work_of_separation_J_per_m2": "The energy to part the interface into two relaxed slabs, with the film still strained.", "shortest_distance_across_A": "The shortest distance between an atom of the substrate and one of the film.", "interface_dipole_eV": "How far joining raises the film's levels against the substrate's, from where a common vacuum level puts them."}, "search": ["the learned potential PET-MAD, with D3's dispersion, relaxed 30 placings of 3 pairs of endings, and has a work of separation of 3.04 J/m² for this one", "MgGeP₂ ends, before relaxing and in one cell of its face, in P, MgGe at 1.3 Å, P₂ at 2.6 Å (the cut goes through a plane of P₂, and leaves it partly filled, with P)", "Zr₅Ge₃ ends, before relaxing and in one cell of its face, in Zr₂, Zr₂ at 0.6 Å, Ge₂ at 0.9 Å, Ge₂ at 2.5 Å"], "other_endings": ["in the same DFT with Zr₅Ge₃ ending in Zr₂Ge₂, Zr₂ at 1.8 Å, Zr₂ at 2.3 Å, Ge₂ at 2.7 Å, which ranks 0.59 J/m² behind: electron barrier 1.06 eV, hole barrier 1.03 eV, dipole −1.12 eV and work of separation 2.39 J/m², with a bare work function of 3.64 eV for Zr₅Ge₃ and Ge–P nearest across (its joined cell's furthest atom, of Mg, moved 3.29 Å; less sure, for a rearranged joined cell and the start of a reaction or of mixing)", "in the same DFT with Zr₅Ge₃ ending in Ge₂, Zr₂ at 0.4 Å, Zr₂ at 0.9 Å, Zr₂Ge₂ at 2.7 Å, which ranks 0.73 J/m² behind: electron barrier 1.25 eV, hole barrier 0.83 eV, dipole −0.59 eV and work of separation 2.09 J/m², with a bare work function of 4.36 eV for Zr₅Ge₃ and Ge–P nearest across (its joined cell's furthest atom, of P, moved 1.48 Å; less sure, for a rearranged joined cell)"], "bonding": "shortest distance across 2.26 Å (Ge–P, the film's atom first); contacts within 1.17 times their covalent radii and 0.7 Å of both atoms' shortest: Ge–P 2.3 per nm² at 2.26–2.29 Å, Zr–Ge 8.3 per nm² at 2.53–3.26 Å, Zr–P 17.4 per nm² at 2.56–3.07 Å, Ge–Mg 0.8 per nm² at 2.81 Å, Zr–Mg 4.5 per nm² at 3.09–3.48 Å", "structure": {"cell_A": [[5.746, 5.746, 0.0], [-11.491, 11.491, 0.0], [0.0, 0.0, 44.8]], "symbols": "P Mg Ge P P Mg Ge P P Mg Ge P P Mg Ge P P Mg Ge P P Mg Ge P P Mg Ge P P Mg Ge P P Mg Ge P P Mg Ge P P Mg Ge P P Mg Ge P P Mg Ge P P Mg Ge P P Mg Ge P P Mg Ge P P Mg Ge P P Mg Ge P P Mg Ge P P Mg Ge P P Mg Ge P P Mg Ge P P Mg Ge P P Mg Ge P P Mg Ge P P Mg Ge P P Mg Ge P P Mg Ge P Zr Zr Ge Ge Zr Zr Zr Zr Ge Ge Ge Ge Zr Zr Zr Zr Zr Zr Ge Ge Zr Zr Zr Zr Ge Ge Ge Ge Zr Zr Zr Zr Zr Zr Ge Ge Zr Zr Zr Zr Ge Ge Ge Ge Zr Zr Zr Zr Zr Zr Ge Ge Zr Zr Zr Zr Ge Ge Ge Ge Zr Zr Zr Zr Zr Zr Ge Ge Zr Zr Zr Zr Ge Ge Ge Ge Zr Zr Zr Zr Zr Zr Ge Ge Zr Zr Zr Zr Ge Ge Ge Ge Zr Zr Zr Zr", "substrate_atoms": 112, "positions_from_the_learned_potential_A": [[-3.96, 10.77, 6.76], [-3.16, 8.8, 8.05], [-5.31, 5.41, 8.4], [-4.48, 7.23, 9.54], [-1.27, 9.96, 9.44], [-2.8, 5.75, 10.78], [-5.76, 8.61, 10.9], [-1.44, 7.34, 12.2], [-4.28, 9.91, 12.15], [-5.75, 5.75, 13.5], [-2.87, 8.62, 13.5], [-1.61, 10.06, 14.82], [-4.14, 7.18, 14.82], [-5.75, 8.62, 16.15], [-2.87, 5.75, 16.15], [-4.31, 10.23, 17.47], [-1.44, 7.01, 17.47], [-2.87, 8.62, 18.79], [-5.75, 5.75, 18.79], [-4.32, 7.09, 20.0], [-1.32, 10.05, 19.95], [-2.6, 5.8, 21.46], [-5.59, 8.36, 21.35], [-1.35, 5.93, 23.69], [-3.88, 9.37, 22.7], [-0.97, 11.09, 23.51], [-1.82, 8.26, 23.56], [-5.26, 7.25, 24.88], [-9.71, 10.77, 6.76], [-3.16, 14.55, 8.05], [-5.31, 11.16, 8.4], [-4.48, 12.97, 9.54], [-7.01, 9.96, 9.44], [-2.8, 11.5, 10.78], [-5.76, 14.36, 10.9], [-7.18, 7.34, 12.2], [-4.28, 15.65, 12.15], [-5.75, 11.49, 13.5], [-8.62, 8.62, 13.5], [-7.36, 10.06, 14.82], [-4.14, 12.93, 14.82], [-5.75, 14.36, 16.15], [-2.87, 11.49, 16.15], [-10.06, 10.23, 17.47], [-1.44, 12.75, 17.47], [-8.62, 8.62, 18.79], [-5.75, 11.49, 18.79], [-4.53, 12.96, 20.06], [-6.9, 10.05, 20.26], [-3.11, 11.26, 21.15], [-5.72, 14.24, 21.56], [-1.7, 13.06, 22.18], [-4.39, 15.45, 23.21], [-5.94, 10.94, 22.95], [-7.9, 8.92, 23.7], [-4.43, 12.02, 24.82], [1.78, 5.03, 6.76], [2.58, 3.06, 8.05], [-11.06, 11.16, 8.4], [1.27, 1.48, 9.54], [-7.01, 15.7, 9.44], [-8.55, 11.5, 10.78], [-0.02, 2.87, 10.9], [-7.18, 13.09, 12.2], [1.46, 4.16, 12.15], [0.0, 0.0, 13.5], [2.87, 2.87, 13.5], [4.14, 4.31, 14.82], [-9.88, 12.93, 14.82], [0.0, 2.87, 16.15], [-8.62, 11.49, 16.15], [1.44, 4.48, 17.47], [-7.18, 12.75, 17.47], [2.87, 2.87, 18.79], [0.0, 0.0, 18.79], [1.23, 1.42, 20.29], [-7.05, 15.87, 20.32], [-8.68, 11.36, 21.64], [-0.26, 2.88, 21.61], [-7.28, 13.12, 22.82], [1.19, 3.85, 23.56], [5.53, 5.8, 22.09], [3.53, 3.6, 24.02], [-8.89, 11.41, 24.87], [-3.96, 5.03, 6.76], [2.58, 8.8, 8.05], [0.43, 5.41, 8.4], [1.27, 7.23, 9.54], [-1.27, 4.21, 9.44], [2.94, 5.75, 10.78], [-0.02, 8.61, 10.9], [-1.44, 1.6, 12.2], [1.46, 9.91, 12.15], [0.0, 5.75, 13.5], [-2.87, 2.87, 13.5], [-1.61, 4.31, 14.82], [1.61, 7.18, 14.82], [0.0, 8.62, 16.15], [2.87, 5.75, 16.15], [-4.31, 4.48, 17.47], [4.31, 7.01, 17.47], [-2.87, 2.87, 18.79], [0.0, 5.75, 18.79], [1.22, 7.14, 20.25], [-1.21, 4.29, 20.06], [2.09, 5.84, 22.26], [-0.24, 8.62, 21.39], [-0.6, 0.98, 24.31], [1.08, 10.32, 22.14], [-1.62, 3.31, 24.06], [1.38, 9.77, 24.25], [2.02, 7.39, 24.32], [-4.32, 12.21, 38.01], [-9.37, 10.99, 38.01], [-8.06, 8.47, 38.04], [-5.62, 14.74, 38.04], [-6.59, 9.93, 36.31], [-7.08, 13.27, 36.31], [-3.96, 14.47, 35.71], [-2.05, 12.56, 35.71], [-8.91, 11.45, 35.37], [-4.77, 11.76, 35.37], [-7.63, 8.89, 33.77], [-6.04, 14.32, 33.77], [-6.84, 11.6, 33.4], [-4.92, 9.69, 33.4], [-9.94, 10.42, 32.84], [-3.73, 12.79, 32.84], [-7.29, 9.23, 31.06], [-6.38, 13.98, 31.06], [-5.23, 11.3, 31.06], [-8.44, 11.91, 31.06], [-3.7, 12.84, 29.35], [-10.0, 10.36, 29.37], [-6.83, 11.61, 28.79], [-4.93, 9.69, 28.79], [-6.01, 14.32, 28.22], [-7.67, 8.88, 28.3], [-4.74, 11.77, 27.07], [-8.96, 11.4, 27.13], [-3.91, 14.48, 26.05], [-2.04, 12.58, 26.2], [-6.97, 13.1, 25.69], [-6.61, 9.92, 25.89], [3.34, 4.55, 38.01], [-1.7, 3.33, 38.01], [-0.4, 0.81, 38.04], [2.05, 7.08, 38.04], [1.07, 2.27, 36.31], [0.58, 5.61, 36.31], [3.7, 6.81, 35.71], [-5.88, 16.39, 35.71], [-1.25, 3.79, 35.37], [2.89, 4.1, 35.37], [0.03, 1.23, 33.77], [1.62, 6.65, 33.77], [0.83, 3.94, 33.4], [-8.75, 13.52, 33.4], [-2.28, 2.76, 32.84], [3.93, 5.13, 32.84], [0.37, 1.57, 31.06], [1.28, 6.32, 31.06], [2.43, 3.64, 31.06], [-0.78, 4.25, 31.06], [3.96, 5.12, 29.28], [-2.28, 2.71, 29.33], [0.83, 3.93, 28.69], [-8.72, 13.57, 28.74], [1.61, 6.62, 28.34], [0.06, 1.18, 28.27], [2.91, 4.14, 26.76], [-1.27, 3.78, 26.82], [3.69, 6.79, 26.4], [-5.86, 16.34, 26.01], [0.55, 5.64, 25.6], [1.19, 2.2, 25.66], [-0.49, 8.38, 38.01], [-5.54, 7.16, 38.01], [-4.23, 4.64, 38.04], [-1.78, 10.91, 38.04], [-2.76, 6.1, 36.31], [-3.25, 9.44, 36.31], [-0.13, 10.64, 35.71], [1.78, 8.73, 35.71], [-5.08, 7.62, 35.37], [-0.94, 7.93, 35.37], [-3.8, 5.06, 33.77], [-2.21, 10.48, 33.77], [-3.0, 7.77, 33.4], [-1.09, 5.86, 33.4], [-6.11, 6.59, 32.84], [0.1, 8.96, 32.84], [-3.46, 5.4, 31.06], [-2.55, 10.15, 31.06], [-1.4, 7.47, 31.06], [-4.61, 8.08, 31.06], [0.09, 8.97, 29.33], [-6.18, 6.54, 29.39], [-2.98, 7.79, 28.76], [-1.09, 5.85, 28.71], [-2.25, 10.5, 28.28], [-3.82, 5.08, 28.37], [-0.98, 7.94, 26.79], [-5.12, 7.61, 27.11], [-0.17, 10.65, 26.43], [1.75, 8.72, 26.56], [-3.37, 9.48, 25.59], [-2.88, 6.14, 25.8]], "relaxed_positions_A": [[-3.96, 10.77, 6.76], [-3.16, 8.8, 8.05], [-5.31, 5.41, 8.4], [-4.48, 7.23, 9.54], [-1.27, 9.96, 9.44], [-2.8, 5.75, 10.78], [-5.76, 8.61, 10.9], [-1.44, 7.34, 12.2], [-4.28, 9.91, 12.15], [-5.75, 5.75, 13.5], [-2.87, 8.62, 13.5], [-1.61, 10.06, 14.82], [-4.14, 7.18, 14.82], [-5.75, 8.62, 16.15], [-2.87, 5.75, 16.15], [-4.31, 10.23, 17.47], [-1.44, 7.01, 17.47], [-2.87, 8.62, 18.79], [-5.75, 5.75, 18.79], [-4.35, 7.1, 20.0], [-1.35, 10.07, 19.95], [-2.64, 5.79, 21.45], [-5.65, 8.38, 21.34], [-1.28, 5.92, 23.65], [-3.95, 9.35, 22.72], [-1.0, 11.07, 23.54], [-1.91, 8.27, 23.55], [-5.16, 7.03, 24.86], [-9.71, 10.77, 6.76], [-3.16, 14.55, 8.05], [-5.31, 11.16, 8.4], [-4.48, 12.97, 9.54], [-7.01, 9.96, 9.44], [-2.8, 11.5, 10.78], [-5.76, 14.36, 10.9], [-7.18, 7.34, 12.2], [-4.28, 15.65, 12.15], [-5.75, 11.49, 13.5], [-8.62, 8.62, 13.5], [-7.36, 10.06, 14.82], [-4.14, 12.93, 14.82], [-5.75, 14.36, 16.15], [-2.87, 11.49, 16.15], [-10.06, 10.23, 17.47], [-1.44, 12.75, 17.47], [-8.62, 8.62, 18.79], [-5.75, 11.49, 18.79], [-4.49, 12.92, 20.06], [-6.95, 10.06, 20.23], [-3.12, 11.24, 21.21], [-5.68, 14.22, 21.56], [-1.73, 13.06, 22.22], [-4.43, 15.46, 23.26], [-5.95, 10.97, 23.04], [-7.9, 8.9, 23.78], [-4.4, 12.04, 24.86], [1.78, 5.03, 6.76], [2.58, 3.06, 8.05], [-11.06, 11.16, 8.4], [1.27, 1.48, 9.54], [-7.01, 15.7, 9.44], [-8.55, 11.5, 10.78], [-0.02, 2.87, 10.9], [-7.18, 13.09, 12.2], [1.46, 4.16, 12.15], [0.0, 0.0, 13.5], [2.87, 2.87, 13.5], [4.14, 4.31, 14.82], [-9.88, 12.93, 14.82], [0.0, 2.87, 16.15], [-8.62, 11.49, 16.15], [1.44, 4.48, 17.47], [-7.18, 12.75, 17.47], [2.87, 2.87, 18.79], [0.0, 0.0, 18.79], [1.24, 1.4, 20.3], [-7.0, 15.8, 20.25], [-8.73, 11.34, 21.7], [-0.21, 2.87, 21.64], [-7.28, 13.12, 22.83], [1.24, 3.76, 23.6], [5.35, 5.75, 22.09], [3.57, 3.62, 24.04], [-8.82, 11.44, 24.9], [-3.96, 5.03, 6.76], [2.58, 8.8, 8.05], [0.43, 5.41, 8.4], [1.27, 7.23, 9.54], [-1.27, 4.21, 9.44], [2.94, 5.75, 10.78], [-0.02, 8.61, 10.9], [-1.44, 1.6, 12.2], [1.46, 9.91, 12.15], [0.0, 5.75, 13.5], [-2.87, 2.87, 13.5], [-1.61, 4.31, 14.82], [1.61, 7.18, 14.82], [0.0, 8.62, 16.15], [2.87, 5.75, 16.15], [-4.31, 4.48, 17.47], [4.31, 7.01, 17.47], [-2.87, 2.87, 18.79], [0.0, 5.75, 18.79], [1.2, 7.16, 20.24], [-1.19, 4.29, 20.08], [1.13, 6.01, 22.48], [-0.26, 8.67, 21.4], [-0.53, 0.95, 24.32], [1.07, 10.34, 22.2], [-1.59, 3.3, 24.11], [1.42, 9.84, 24.33], [2.09, 7.39, 24.36], [-4.29, 12.23, 38.05], [-9.33, 11.01, 38.05], [-8.03, 8.48, 38.08], [-5.58, 14.75, 38.08], [-6.56, 9.94, 36.35], [-7.05, 13.29, 36.35], [-3.93, 14.49, 35.75], [-2.02, 12.57, 35.75], [-8.88, 11.46, 35.41], [-4.74, 11.77, 35.41], [-7.6, 8.9, 33.81], [-6.01, 14.33, 33.81], [-6.8, 11.62, 33.44], [-4.89, 9.7, 33.44], [-9.91, 10.43, 32.88], [-3.7, 12.8, 32.88], [-7.26, 9.25, 31.1], [-6.35, 13.99, 31.1], [-5.2, 11.31, 31.1], [-8.41, 11.93, 31.1], [-3.65, 12.87, 29.41], [-9.98, 10.36, 29.42], [-6.8, 11.63, 28.82], [-4.89, 9.7, 28.82], [-5.98, 14.32, 28.28], [-7.64, 8.91, 28.35], [-4.68, 11.8, 27.12], [-8.94, 11.43, 27.16], [-3.89, 14.52, 26.07], [-2.01, 12.62, 26.22], [-6.95, 13.15, 25.81], [-6.62, 10.03, 25.94], [3.38, 4.56, 38.05], [-1.67, 3.35, 38.05], [-0.37, 0.82, 38.08], [2.08, 7.09, 38.08], [1.1, 2.28, 36.35], [0.61, 5.63, 36.35], [3.73, 6.83, 35.75], [-5.85, 16.4, 35.75], [-1.21, 3.8, 35.41], [2.92, 4.11, 35.41], [0.06, 1.24, 33.81], [1.65, 6.67, 33.81], [0.86, 3.96, 33.44], [-8.72, 13.53, 33.44], [-2.25, 2.77, 32.88], [3.96, 5.14, 32.88], [0.4, 1.58, 31.1], [1.31, 6.33, 31.1], [2.46, 3.65, 31.1], [-0.75, 4.26, 31.1], [3.99, 5.14, 29.34], [-2.26, 2.72, 29.39], [0.84, 3.94, 28.75], [-8.7, 13.58, 28.78], [1.65, 6.62, 28.37], [0.08, 1.21, 28.34], [2.92, 4.15, 26.83], [-1.23, 3.77, 26.86], [3.74, 6.78, 26.41], [-5.84, 16.35, 26.09], [0.64, 5.64, 25.7], [1.2, 2.18, 25.75], [-0.46, 8.39, 38.05], [-5.5, 7.18, 38.05], [-4.2, 4.65, 38.08], [-1.75, 10.92, 38.08], [-2.73, 6.11, 36.35], [-3.22, 9.46, 36.35], [-0.1, 10.66, 35.75], [1.81, 8.74, 35.75], [-5.04, 7.63, 35.41], [-0.91, 7.94, 35.41], [-3.77, 5.07, 33.81], [-2.18, 10.5, 33.81], [-2.97, 7.79, 33.44], [-1.06, 5.87, 33.44], [-6.08, 6.6, 32.88], [0.13, 8.97, 32.88], [-3.43, 5.42, 31.1], [-2.52, 10.16, 31.1], [-1.37, 7.48, 31.1], [-4.58, 8.1, 31.1], [0.14, 9.0, 29.4], [-6.14, 6.57, 29.39], [-2.94, 7.8, 28.77], [-1.06, 5.87, 28.74], [-2.24, 10.53, 28.34], [-3.79, 5.12, 28.39], [-0.91, 7.99, 26.82], [-5.08, 7.68, 27.05], [-0.14, 10.69, 26.48], [1.81, 8.74, 26.57], [-3.24, 9.51, 25.7], [-2.79, 6.13, 25.82]], "largest_force_eV_per_A": 0.046}, "notes_on_the_results": {"warnings": ["MgGeP₂'s bare levels, and so the dipole, are those of its partly filled plane, and may be far from a real surface's. So may the line-up, where the crystals hardly bond.", "The joined cell has rearranged, moving an atom of Mg in MgGeP₂ by 2.9 Å, and another search could end elsewhere.", "The crystals have begun to react or mix, and the values include that. These atoms have lost at least half of their shortest bonds to their own crystal, and are bonded to the other: 2 P of MgGeP₂ (from Ge to Ge), 1 P of MgGeP₂ (from Mg to Ge) and 1 P of MgGeP₂ (from Ge to Zr)."]}, "run_times": ["structure search with the learned potential PET-MAD and D3 (208 atoms): 859 s on 16 vCPUs (AMD EPYC).", "r²SCAN+rVV10 potentials and edges of a bulk crystal in our DFT code (8 atoms): 5 s on 16 vCPUs (AMD EPYC).", "HSE06 band edges of a bulk crystal in our DFT code (8 atoms): 10 s on 16 vCPUs (AMD EPYC).", "r²SCAN+rVV10 relaxation of a slab in our DFT code, 7 runs (96 to 208 atoms): 118 to 829 s each on 16 vCPUs (AMD EPYC, Intel Xeon).", "r²SCAN+rVV10 single point of a slab in our DFT code, 3 runs (208 atoms): 258 to 323 s each on 60 vCPUs (Intel Xeon).", "r²SCAN+rVV10 single point of a slab in our DFT code, 4 runs (96 to 112 atoms): 66 to 200 s each on 16 vCPUs (Intel Xeon)."]}